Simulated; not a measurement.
{"formula": "NiPS", "space_group": "Pmn2_1", "property": "Bader charges", "method": {"name": "r²SCAN, with Bader's analysis of the density", "program": "our DFT code", "known_error": "In our tests on over 100 crystals, our DFT code's and VASP's mean charges of an element differed by 0.01 e in the median, and by about 0.3 e at most, in perchlorates, where our DFT code's match a calculation with all the electrons."}, "notes": ["A Bader charge is not an oxidation state: in a salt it's usually smaller, and in an alloy it also counts how the atoms share the space.", "Our own script averages the atoms' charges, and gives any maximum of the density on a bond between two like atoms of a non-metal or metalloid to those atoms.", "Electrons between the atoms, as in an electride, count as an atom's unless the density has a maximum there."], "caution": "The crystal's structure or ground state is in some doubt; see the notes after the results.", "values": {"mean_charges_e": {"Ni": 0.45, "P": 0.21, "S": -0.65}, "mean_basin_volumes_Å3": {"Ni": 10.3, "P": 15.4, "S": 17.9}}, "structure": {"cell": {"a": 3.463, "b": 4.588, "c": 5.496}, "sites": [["Ni", "2a", 0, 0.238, 0], ["P", "2a", 0, 0.056, 0.384], ["S", "2a", 0, 0.4305, 0.6142]], "relaxed_in": "r²SCAN", "starting_structure": "a guess, made by putting other elements into a known structure and scaling its cell"}, "ground_state": {"method": "r²SCAN", "program": "our DFT code", "energy_above_hull_meV_per_atom": 31, "magnetic_order": "ferromagnetic", "kind_of_order_is_decided_in_this_method": false}, "notes_on_the_results": {"notes": ["The remaining notes are on the crystal's structure and ground state.", "The crystal's relaxation began in space group P2_1 with 6 atoms in the primitive cell, and ended within 0.03 Å of the higher symmetry of space group Pmn2_1.", "The crystal lies 31 meV per atom above another structure of this formula, one built by analogy with a form of PdPS, in space group Pbcn.", "The magnetic order is undecided, since the lowest states are too close to rank with confidence. DFT often gives a metal weak moments that the real one lacks, so this one's may not be real."]}, "run_times": {"this_property": ["Our DFT code, r²SCAN single point with Bader charges (6 atoms, 1,008 k-points, spin-polarised): 96 s on 4 vCPUs (AMD EPYC)."]}}